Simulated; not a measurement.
{"formula": "RaC2O4·H2O", "space_group": "C2/m", "property": "Bader charges", "method": {"name": "r²SCAN, with Bader's analysis of the density", "program": "our DFT code", "known_error": "In our tests on over 100 crystals, our DFT code's and VASP's mean charges of an element differed by 0.01 e in the median, and by about 0.3 e at most, in perchlorates, where our DFT code's match a calculation with all the electrons."}, "notes": ["A Bader charge is not an oxidation state: in a salt it's usually smaller, and in an alloy it also counts how the atoms share the space.", "Our own script averages the atoms' charges, and gives any maximum of the density on a bond between two like atoms of a non-metal or metalloid to those atoms.", "The values leave out spin–orbit coupling.", "The remaining notes are on the crystal's structure and ground state.", "Nearly all the compounds of Ra from which the hull is built are copies of like elements' compounds, so a missing competing phase is likelier than usual.", "The gap in r²SCAN is typically 20 to 30% too narrow, by our tests."], "values": {"mean_charges_e": {"Ra": 1.74, "H": 0.63, "C": 1.73, "O": -1.29}, "mean_basin_volumes_Å3": {"Ra": 27.3, "H": 2.3, "C": 4.8, "O": 16.6}}, "structure": {"cell": {"a": 10.464, "b": 8.018, "c": 7.049, "beta": 122.44}, "sites": [["Ra", "4i", 0.217, 0, 0.3177], ["H", "8j", 0.0484, 0.3989, 0.8296], ["C", "8j", 0.1365, 0.0981, 0.7617], ["O", "4i", 0.4755, 0, 0.2607], ["O", "8j", 0.0883, 0.167, 0.8719], ["O", "8j", 0.1823, 0.1686, 0.6505]], "relaxed_in": "r²SCAN", "starting_structure": "a guess, made by putting other elements into another crystal's structure, with its cell estimated from like compounds, by learned potentials and a fit to DFT's volumes"}, "ground_state": {"method": "r²SCAN", "program": "our DFT code", "energy_above_hull_meV_per_atom": 44, "magnetic_order": "none"}, "run_times": {"this_property": ["Our DFT code, r²SCAN single point with Bader charges (20 atoms, 150 k-points): 9 s on 16 vCPUs (AMD EPYC)."]}}